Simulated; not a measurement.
{"series": "Pairs of La on a site of Hf with a defect on a site of O in zircon-type HfSiO4, at the charge -2", "what_changes": "the partner", "about": "These values are gathered from the members' own records, and the series may have further members that aren't given here. A pair of members is compared in the methods that have both. The methods disagree on it if two put it in opposite orders, each by more than any stated margin, and it's otherwise too close to tell if one is within that margin. Signs are counted likewise. A percentage is null where the mean size is within the margin. Agreement between methods doesn't show that they're right.", "quantities": [{"quantity": "the relaxation volume with the Fermi level tied to the valence band's edge, in Å³", "methods_and_checks": ["Plane-wave PAW DFT, from supercells' stresses, with each method on its own lattice. Against measurements, and as a share of their mean size, HSE06 missed the volumes of 12 dopants in Si, Ge, GaAs and diamond by 20% on average, the pressure shifts of 16 levels in Si, Ge, GaAs and InP by 19%, and the traceless dipoles of 6 defects in Si and diamond by 26%, with every clear sign right. Most of those levels' shifts are largely the band's own. No other host was checked, and so no oxide or nitride."], "members": [{"member": "N on a site of O", "note": "In the search this pair lay above its separated parts at every Fermi level, so it isn't bound, and would last only while they can't move.", "HSE06": 21.8, "DD-r²SCAN": 21.6, "r²SCAN": 22.0}, {"member": "a vacancy of O", "HSE06": 14.3, "DD-r²SCAN": 14.3, "r²SCAN": 14.4}], "agreement": {"margin": 0.7, "all methods": {"on_each_member's_sign": {"agree": 2, "disagree": 0}, "on_each_pair's_order": {"agree": 1, "disagree": 0}}, "DD-r²SCAN against HSE06": {"on_each_member's_sign": {"agree": 2, "disagree": 0}, "on_each_pair's_order": {"agree": 1, "disagree": 0}, "mean_difference": -0.1, "mean_absolute_difference_as_percent_of_the_mean_size": 0.6, "mean_absolute_difference_in_changes_between_members_as_percent_of_their_mean_size": 2.7}, "r²SCAN against HSE06": {"on_each_member's_sign": {"agree": 2, "disagree": 0}, "on_each_pair's_order": {"agree": 1, "disagree": 0}, "mean_difference": 0.15, "mean_absolute_difference_as_percent_of_the_mean_size": 0.8, "mean_absolute_difference_in_changes_between_members_as_percent_of_their_mean_size": 1.3}}}]}